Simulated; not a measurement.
{"formula": "SrPdIn2Ge", "space_group": "I4mm", "property": "Bader charges", "method": {"name": "r²SCAN, with Bader's analysis of the density", "program": "our DFT code", "known_error": "In our tests on over 100 crystals, our DFT code's and VASP's mean charges of an element differed by 0.01 e in the median, and by about 0.3 e at most, in perchlorates, where our DFT code's match a calculation with all the electrons."}, "notes": ["A Bader charge is not an oxidation state: in a salt it's usually smaller, and in an alloy it also counts how the atoms share the space.", "Our own script averages the atoms' charges, and gives any maximum of the density on a bond between two like atoms of a non-metal or metalloid to those atoms.", "Electrons between the atoms, as in an electride, count as an atom's unless the density has a maximum there."], "structure": {"cell": {"a": 4.473, "c": 11.796}, "sites": [["Sr", "2a", 0, 0, 0], ["Pd", "2a", 0, 0, 0.3805], ["In", "4b", 0, 0.5, 0.2502], ["Ge", "2a", 0, 0, 0.5908]], "relaxed_in": "r²SCAN", "starting_structure": "a guess, made by putting other elements into another crystal's structure, and relaxing or resizing it with learned potentials"}, "values": {"mean_charges_e": {"Sr": 1.41, "Pd": -0.97, "In": 0.2, "Ge": -0.84}, "mean_basin_volumes_Å3": {"Sr": 19.8, "Pd": 24.9, "In": 23.2, "Ge": 26.9}}, "ground_state": {"method": "r²SCAN", "program": "our DFT code", "energy_above_hull_meV_per_atom": 0, "magnetic_order": "none"}, "run_times": {"this_property": ["Our DFT code, r²SCAN single point with Bader charges (5 atoms, 864 k-points): 22 s on 4 vCPUs (AMD EPYC)."]}}